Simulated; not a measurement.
{"material": "amorphous Si₅₉Y₄₁ oxynitride with 29% N", "family": "silicate, aluminate and oxynitride glasses", "design": {"Al": 0, "Mg": 0, "Sr": 0, "La": 0, "Y": 41, "Sc": 0, "Ta": 0, "Ti": 0, "nitrogen": 29}, "nominal_atomic_percent": {"Si": 22.98, "Y": 15.97, "O": 43.35, "N": 17.71}, "method": "One small cell of this glass, which a learned potential quenched from the melt. r²SCAN in the DFT code relaxed the atoms without spin, in a cell whose volume the potential had set, and HSE06 was run on the result. A gap lies between a cell's highest filled and lowest empty levels at Γ, so tail and defect states count. The formation energy is from the elements' crystals and O₂ and N₂ molecules, with no correction. The quench is many orders of magnitude faster than any real melt's, and the glass has no hydrogen or pores, so a deposited film may be denser or lighter. This composition may crystallise, unmix or lose nitrogen when it is really melted.", "check_against_measurements": "None of these values has been checked against measurements.", "atoms_in_the_cell": {"N": 14, "O": 36, "Si": 18, "Y": 14}, "shows_crystalline_order": false, "formation_energy_ev_per_atom": -2.763, "r2scan_gap_ev": 3.613, "hse06_gap_ev": 4.518, "relaxation": {"converged": true, "steps": 7, "energy_change_ev": -0.097, "largest_force_left_ev_per_angstrom": 0.064}, "structure_from_the_learned_potential": {"cubic_cell_side_angstrom": 10.226, "positions_angstrom": {"N": [[5.689, 2.822, 1.702], [4.732, 4.163, 9.715], [0.786, 0.338, 9.881], [1.301, 3.166, 0.483], [7.322, 3.828, 7.646], [7.989, 9.858, 4.408], [2.735, 1.945, 2.66], [6.535, 1.701, 9.417], [7.02, 2.24, 4.087], [3.983, 6.644, 0.92], [8.265, 9.676, 10.017], [1.287, 6.398, 2.076], [5.952, 4.847, 3.765], [4.481, 9.804, 7.196]], "O": [[3.605, 9.474, 1.502], [0.041, 8.733, 2.439], [3.877, 1.666, 10.108], [4.458, 7.177, 6.671], [7.757, 7.231, 3.941], [9.458, 1.765, 5.364], [4.998, 2.326, 7.304], [7.103, 8.022, 6.253], [1.388, 3.468, 6.011], [2.434, 9.969, 3.812], [5.103, 8.627, 9.802], [0.262, 2.7, 8.499], [5.014, 0.645, 3.179], [7.721, 4.84, 10.133], [0.679, 3.607, 3.064], [7.303, 1.23, 6.731], [3.478, 6.956, 3.53], [9.027, 6.678, 1.552], [9.212, 5.626, 8.029], [3.497, 1.662, 5.346], [2.38, 5.245, 7.687], [0.343, 7.957, 10.055], [9.03, 2.106, 0.405], [5.911, 8.002, 2.129], [8.449, 4.482, 5.055], [8.208, 4.322, 2.56], [2.136, 8.517, 6.117], [1.167, 5.958, 5.423], [6.601, 6.516, 8.549], [2.614, 1.319, 7.757], [9.757, 7.802, 5.33], [7.248, 0.692, 1.721], [3.645, 4.772, 5.348], [3.094, 4.488, 2.345], [9.651, 8.962, 7.899], [2.745, 7.996, 8.442]], "Si": [[3.486, 8.444, 6.997], [0.22, 7.492, 1.389], [3.941, 1.135, 6.807], [5.19, 2.617, 0.062], [7.953, 1.136, 5.151], [7.777, 1.026, 0.17], [4.683, 8.19, 1.101], [8.206, 8.34, 5.119], [3.434, 0.414, 2.734], [6.581, 2.356, 7.776], [0.333, 1.941, 9.927], [2.224, 4.873, 6.06], [2.963, 6.149, 2.184], [1.932, 3.272, 2.052], [9.863, 9.395, 9.444], [7.647, 5.24, 8.535], [7.374, 3.959, 3.936], [6.269, 1.584, 2.665]], "Y": [[9.442, 3.554, 6.827], [0.584, 7.232, 7.397], [4.323, 6.227, 8.819], [2.717, 3.241, 8.796], [1.335, 1.744, 4.595], [7.95, 8.793, 2.261], [6.721, 8.846, 8.21], [4.367, 3.269, 3.986], [5.447, 6.757, 4.701], [1.579, 8.067, 4.111], [9.568, 4.467, 0.923], [9.62, 5.818, 3.857], [6.045, 5.083, 1.38], [3.006, 10.034, 9.445]]}}, "structure_relaxed_by_dft": {"cubic_cell_side_angstrom": 10.226, "positions_angstrom": {"N": [[5.656, 2.823, 1.698], [4.704, 4.152, 9.698], [0.785, 0.349, 9.88], [1.289, 3.174, 0.517], [7.297, 3.84, 7.621], [8.013, 9.857, 4.428], [2.751, 1.951, 2.688], [6.514, 1.733, 9.424], [7.009, 2.247, 4.087], [4.005, 6.648, 0.913], [8.255, 9.688, 9.97], [1.302, 6.421, 2.087], [5.964, 4.869, 3.754], [4.498, 9.793, 7.22]], "O": [[3.596, 9.463, 1.524], [0.026, 8.733, 2.43], [3.864, 1.659, 10.088], [4.487, 7.173, 6.657], [7.793, 7.255, 3.929], [9.451, 1.783, 5.359], [4.988, 2.312, 7.295], [7.15, 8.0, 6.261], [1.417, 3.426, 6.09], [2.438, 9.972, 3.813], [5.115, 8.66, 9.84], [0.218, 2.735, 8.553], [5.023, 0.633, 3.181], [7.673, 4.832, 10.111], [0.733, 3.615, 3.141], [7.323, 1.244, 6.74], [3.488, 6.942, 3.531], [9.039, 6.676, 1.528], [9.182, 5.635, 8.038], [3.518, 1.639, 5.347], [2.39, 5.242, 7.695], [0.34, 7.969, 10.046], [9.008, 2.096, 0.416], [5.892, 8.019, 2.186], [8.458, 4.469, 5.031], [8.219, 4.322, 2.54], [2.169, 8.512, 6.094], [1.15, 5.912, 5.435], [6.573, 6.524, 8.559], [2.606, 1.288, 7.748], [9.782, 7.789, 5.321], [7.232, 0.691, 1.715], [3.627, 4.757, 5.362], [3.118, 4.491, 2.328], [9.686, 8.974, 7.876], [2.755, 7.986, 8.417]], "Si": [[3.51, 8.428, 6.984], [0.226, 7.498, 1.383], [3.94, 1.119, 6.815], [5.163, 2.616, 0.06], [7.956, 1.143, 5.155], [7.752, 1.027, 0.151], [4.691, 8.199, 1.121], [8.238, 8.334, 5.126], [3.441, 0.415, 2.741], [6.561, 2.361, 7.773], [0.321, 1.947, 9.969], [2.215, 4.846, 6.081], [2.976, 6.148, 2.173], [1.941, 3.274, 2.079], [9.866, 9.406, 9.425], [7.617, 5.247, 8.515], [7.377, 3.969, 3.912], [6.255, 1.593, 2.659]], "Y": [[9.435, 3.553, 6.837], [0.602, 7.242, 7.38], [4.312, 6.192, 8.796], [2.666, 3.213, 8.786], [1.345, 1.744, 4.624], [7.954, 8.813, 2.261], [6.671, 8.853, 8.192], [4.37, 3.273, 4.03], [5.503, 6.809, 4.658], [1.596, 8.068, 4.086], [9.513, 4.483, 0.859], [9.646, 5.79, 3.841], [6.011, 5.07, 1.36], [3.011, 10.014, 9.438]]}}, "run_times": ["a learned potential's quench at 7 K/ps in LAMMPS, 4 melts to a run, 4 runs (398 atoms): 3,641 to 5,373 s each on 4 vCPUs (AMD EPYC, Intel Xeon).", "a learned potential's quench of 6 small cells in LAMMPS (82 atoms): 264 s on 4 vCPUs (AMD EPYC).", "r²SCAN relaxation, 6 runs (80 to 82 atoms): 18 to 67 s each on 16 vCPUs (AMD EPYC, Intel Xeon).", "r²SCAN single point, 6 runs (80 to 82 atoms): 5 to 12 s each on 16 vCPUs (AMD EPYC, Intel Xeon).", "HSE06 single point, 6 runs (80 to 82 atoms): 13 to 27 s each on 16 vCPUs (AMD EPYC, Intel Xeon)."]}